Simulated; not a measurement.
{"material": "I4/m Ti₄O₅(101) on I4₁/amd TiO₂(101)", "family": "metals on semiconductors and insulators", "design": {"substrate": "TiO2 I4_1/amd", "film": "Ti4O5", "fit": 1}, "method": "One abrupt interface between two stoichiometric slabs in vacuum, at 0 K, with the film strained to the substrate. Each crystal was relaxed beforehand in r²SCAN+rVV10 in VASP. The learned potential PET-MAD ranked its faces and endings, and with D3 chose the arrangement, and but for a ferromagnet set the film's thinning and inner displacements and each slab's far face, which DFT holds as they are. r²SCAN+rVV10 in our DFT code (PAW, 480 eV, dipole correction) relaxed up to 6 Å on each side of the interface, and the same atoms of each slab alone, for up to three pairs of endings. The values are those of the pair with the highest work of separation less what its two cuts cost in the potential. Band edges are those of the unstrained bulk crystals in HSE06, plus any spin–orbit shift from r²SCAN in VASP, lined up by the atoms' potentials in each slab's middle, and followed to the interface along any field there.", "check_against_measurements": {"summary": "The barriers were compared with published measurements on 249 pairs, whatever face was measured and with a pair's two barriers related by its measured gap, and were 0.45 eV off for electrons and 0.53 for holes (root mean square), with the largest misses on wide gaps. Their differences between two substrates under one metal beat predicting none, though for electrons only narrowly without the gaps of over 5 eV, but those between two metals on one substrate didn't: they were 0.44 eV off against 0.38, though 70% of those measured at 0.2 eV or more had the right sign. The works were compared with those of 62 pairs, mostly from liquid drops on ceramics or glass and then raised by 28% (the median by which the solid metals' calculated surface energies exceed their liquids' measured surface tensions), and were 0.76 J/m² too high on average, most of all on nitrides, SiC and diamond, and their differences were worse than predicting none (1.04 against 0.54 J/m²). The dipole is unchecked. Where two metals' barriers were calculated to differ by 0.65 eV or more, the measured difference was typically a third of that, so a ranking of metals is the calculation's, and may not hold in real contacts. The 25 electron barriers that were calculated at 0.6 eV or less, with 1.5 eV or more for holes, were 0.5 eV too low on average. About a fifth of the library was added after this comparison: most of its magnets, ordered alloys and semimetals, every crystal of over 24 atoms, and those with Pr, Nd or a noble gas. Eleven electron barriers with those metals, seven of them Cr's, were then 0.77 eV off, or 0.43 without Cr on BN, which was 2.2 eV too low. Three more were stopped unfinished.", "properties": {"electron barrier": {"bar": "missed, with an error in a change of substrate of 0.63 eV, against a bar of 0.40 and 1.31 for predicting no change", "least_change_taken_as_resolved": "0.65 eV"}, "hole barrier": {"bar": "missed, with an error in a change of substrate of 0.80 eV, against a bar of 0.40 and 1.71 for predicting no change", "least_change_taken_as_resolved": "0.8 eV"}}, "failed": {"a barrier's change between two metals on one substrate": "an error of 0.44 eV, against a bar of 0.40 and 0.38 for predicting no change", "work of separation": "an error in a change of 1.04 J/m², against a bar of 0.45 and 0.54 for predicting no change"}}, "known_limit": "Against measurements of liquid metals on crystals with a gap, this method's works of separation did worse than predicting no change. They are those of ideal, clean faces, and can be many times the measured ones, above all on diamond, SiC and nitrides. Where a line on other endings gives only their values, their warnings weren't printed. Such an ending may have a field, charge in its bands, next to no gap or rearranged atoms, as about half of those in a test of junctions did. Our DFT code often warns that a k-mesh, which is shifted off Γ, lacks the crystal's symmetry. For 107 bulk crystals with that warning, the HSE06 gaps were within 0.1 eV of VASP's. Its effect on the slabs is untested.", "warnings": ["Nothing tests whether the two crystals would react, or whether this interface could be grown. Other faces, endings or oxygen contents can give very different values."], "caution": "Some of these results are doubtful; see the notes after them.", "substrate": {"formula": "TiO2", "space_group": "I4_1/amd", "lattice_lengths_A": [3.785, 3.785, 9.516], "face": "(101)", "cells_in_the_ending": 1, "outer_planes_before_relaxing": "O, TiO at 0.8 Å, TiO at 1.5 Å, O at 2.3 Å", "hse06_gap_eV": 3.59, "spin_orbit_coupling_included": false, "bare_ionisation_energy_eV": 8.53, "bare_electron_affinity_eV": 4.94}, "film": {"formula": "Ti4O5", "space_group": "I4/m", "lattice_lengths_A": [6.59, 6.59, 4.143], "face": "(101)", "cells_in_the_ending": 1, "outer_planes_before_relaxing": "Ti, TiO at 0.5 Å, O at 1.0 Å, TiO at 1.5 Å", "bare_work_function_eV": 3.3}, "fit": "3 cells of Ti₄O₅(101) on 4 of TiO₂(101), with [10-1] along [13-1], in 77.5 Å² and 252 atoms; the film is strained by +2.9% and −2.1% in the plane and −0.6% along its normal", "values": {"electron_barrier_eV": 0.07, "hole_barrier_eV": 3.52, "work_of_separation_J_per_m2": 2.63, "shortest_distance_across_A": 1.96, "interface_dipole_eV": -1.71}, "standard_errors": {"electron_barrier_eV": 0.2, "hole_barrier_eV": 0.2}, "definitions": {"electron_barrier_eV": "The substrate's conduction edge less the Fermi level.", "hole_barrier_eV": "The Fermi level less the substrate's valence edge.", "work_of_separation_J_per_m2": "The energy to part the interface into two relaxed slabs, with the film still strained.", "shortest_distance_across_A": "The shortest distance between an atom of the substrate and one of the film.", "interface_dipole_eV": "How far joining raises the film's levels against the substrate's, from where a common vacuum level puts them.", "standard_errors": "Rough allowances for tied endings, a field in a slab or charge in r²SCAN's bands. They aren't statistical, and leave out the method's own error."}, "search": ["the learned potential PET-MAD, with D3's dispersion, relaxed 48 placings of 3 pairs of endings, and has a work of separation of 2.90 J/m² for this one", "TiO₂ ends, before relaxing and in one cell of its face, in O, TiO at 0.8 Å, TiO at 1.5 Å, O at 2.3 Å", "Ti₄O₅ ends, before relaxing and in one cell of its face, in Ti, TiO at 0.5 Å, O at 1.0 Å, TiO at 1.5 Å"], "other_endings": ["in the same DFT with Ti₄O₅ ending in O, Ti at 0.4 Å, TiO at 0.9 Å, O at 1.4 Å, which ranks 0.55 J/m² behind: electron barrier 0.13 eV, hole barrier 3.46 eV, dipole −1.96 eV and work of separation 1.93 J/m²"], "bonding": "shortest distance across 1.96 Å (Ti–O, the film's atom first); contacts within 1.17 times their covalent radii and 0.7 Å of both atoms' shortest: Ti–O 19.3 per nm² at 1.96–2.42 Å, O–Ti 2.6 per nm² at 2.18–2.20 Å, Ti–Ti 1.3 per nm² at 2.68 Å", "structure": {"cell_A": [[-5.678, 5.121, 0.0], [-9.463, -5.121, 0.0], [0.0, 0.0, 48.0]], "symbols": "O Ti O O Ti O O Ti O O Ti O O Ti O O Ti O O Ti O O Ti O O Ti O O Ti O O Ti O O Ti O O Ti O O Ti O O Ti O O Ti O O Ti O O Ti O O Ti O O Ti O O Ti O O Ti O O Ti O O Ti O O Ti O O Ti O O Ti O O Ti O O Ti O O Ti O O Ti O O Ti O O Ti O O Ti O O Ti O O Ti O O Ti O O Ti O O Ti O O Ti O O Ti O O Ti O O Ti O O Ti O O Ti O O Ti O O Ti O O Ti O O O Ti O Ti O Ti O Ti O O Ti O Ti O Ti O Ti O O Ti O Ti O Ti O Ti O O Ti O Ti O Ti O Ti O O Ti O Ti O Ti O Ti O O Ti O Ti O Ti O Ti O O Ti O Ti O Ti O Ti O O Ti O Ti O Ti O Ti O O Ti O Ti O Ti O Ti O O Ti O Ti O Ti O Ti O O Ti O Ti O Ti O Ti O O Ti O Ti O Ti O Ti", "substrate_atoms": 144, "positions_from_the_learned_potential_A": [[-11.36, 0.95, 6.9], [-5.68, -2.56, 7.75], [-9.47, 3.06, 7.53], [-5.68, -0.61, 8.3], [-3.79, -0.23, 8.32], [-11.36, 1.63, 9.26], [-3.79, -0.62, 10.36], [-11.35, 1.14, 11.16], [-9.46, 1.54, 11.28], [-5.68, -2.1, 11.84], [-3.79, -1.74, 11.98], [-11.36, 0.11, 12.72], [-9.46, 3.05, 13.89], [-3.79, -0.22, 14.62], [-9.46, 0.14, 14.77], [-11.36, 1.62, 15.36], [-9.46, 1.99, 15.5], [-3.79, -1.29, 16.23], [-9.46, 1.65, 17.41], [-3.79, -1.62, 18.14], [-5.68, -1.26, 18.29], [-11.36, 0.22, 18.87], [-9.46, 0.59, 19.02], [-9.46, 2.43, 19.75], [-9.46, 0.25, 20.92], [-9.46, 2.1, 21.66], [-5.67, -2.72, 21.86], [-3.75, -1.17, 22.34], [-5.66, -0.8, 22.45], [-9.36, 1.02, 23.23], [-5.46, -1.25, 24.35], [-9.37, 0.57, 25.02], [-11.34, 0.87, 25.1], [-9.48, 2.21, 26.14], [-5.69, -2.45, 25.82], [-5.81, -0.72, 26.84], [-7.57, 0.95, 6.9], [-7.57, 2.56, 7.75], [-5.68, 3.06, 7.53], [-1.9, -0.61, 8.3], [-5.69, 4.89, 8.32], [-7.57, 1.63, 9.26], [-5.68, 4.5, 10.36], [-7.57, 1.14, 11.16], [-5.68, 1.54, 11.28], [-7.57, 3.02, 11.84], [-5.68, 3.39, 11.98], [-7.57, 0.11, 12.72], [-5.68, 3.05, 13.89], [-5.68, 4.9, 14.62], [-5.68, 0.14, 14.77], [-7.57, 1.62, 15.36], [-5.68, 1.99, 15.5], [-5.68, 3.83, 16.23], [-5.68, 1.65, 17.41], [-5.68, 3.5, 18.14], [-7.57, 3.86, 18.29], [-7.57, 0.22, 18.87], [-5.68, 0.59, 19.02], [-5.68, 2.43, 19.75], [-5.68, 0.25, 20.92], [-5.68, 2.1, 21.66], [-7.55, 2.46, 21.85], [-5.69, 3.94, 22.43], [-1.9, -0.79, 22.54], [-5.62, 0.99, 23.3], [-7.6, 3.89, 24.67], [-5.66, 0.41, 25.16], [-7.46, 0.98, 25.4], [-5.67, 2.46, 26.8], [-7.59, 2.78, 26.22], [-1.66, -0.4, 27.25], [-3.79, 0.95, 6.9], [-3.79, 2.56, 7.75], [-11.36, -2.06, 7.53], [-13.25, -0.61, 8.3], [-11.36, -0.23, 8.32], [-3.79, 1.63, 9.26], [-11.36, -0.62, 10.36], [-3.78, 1.14, 11.16], [-1.89, 1.54, 11.28], [-3.79, 3.02, 11.84], [-11.36, -1.74, 11.98], [-3.79, 0.11, 12.72], [-11.36, -2.07, 13.89], [-11.36, -0.22, 14.62], [-1.89, 0.14, 14.77], [-3.79, 1.62, 15.36], [-11.36, -3.13, 15.5], [-11.36, -1.29, 16.23], [-1.89, 1.65, 17.41], [-11.36, -1.62, 18.14], [-13.25, -1.26, 18.29], [-3.79, 0.22, 18.87], [-1.89, 0.59, 19.02], [-11.36, -2.69, 19.75], [-1.89, 0.25, 20.92], [-11.36, -3.02, 21.66], [-3.79, 2.44, 21.82], [-11.38, -1.18, 22.39], [-13.27, -0.82, 22.49], [-1.92, 0.99, 23.43], [-13.35, -1.31, 24.55], [-1.95, 0.58, 25.31], [-3.87, 0.92, 25.82], [-11.33, -2.55, 26.13], [-3.72, 2.98, 26.26], [-13.12, -0.31, 26.96], [-9.47, -4.17, 6.9], [-9.47, -2.56, 7.75], [-7.57, -2.06, 7.53], [-9.47, -0.61, 8.3], [-7.58, -0.23, 8.32], [-9.47, -3.5, 9.26], [-7.57, -0.62, 10.36], [-9.46, -3.98, 11.16], [-7.57, -3.58, 11.28], [-9.46, -2.1, 11.84], [-7.57, -1.74, 11.98], [-9.46, -5.01, 12.72], [-7.57, -2.07, 13.89], [-7.57, -0.22, 14.62], [-13.25, 0.14, 14.77], [-9.46, -3.5, 15.36], [-7.57, -3.13, 15.5], [-7.57, -1.29, 16.23], [-7.57, -3.47, 17.41], [-7.57, -1.62, 18.14], [-9.46, -1.26, 18.29], [-9.46, -4.9, 18.87], [-13.25, 0.59, 19.02], [-7.57, -2.69, 19.75], [-13.25, 0.25, 20.92], [-7.57, -3.02, 21.66], [-9.48, -2.68, 21.78], [-7.55, -1.2, 22.37], [-9.47, -0.84, 22.39], [-7.73, -4.16, 23.27], [-9.47, -1.21, 24.26], [-13.19, 0.53, 25.12], [-9.48, -4.23, 25.71], [-7.54, -2.66, 25.68], [-9.39, -2.26, 25.77], [-9.7, -0.57, 26.67], [-7.5, 0.67, 41.1], [-6.61, 3.25, 40.41], [-8.28, 2.07, 40.09], [-4.96, 0.95, 39.84], [-6.64, -0.2, 39.83], [-3.29, -1.37, 39.25], [-5.58, 2.64, 38.89], [-7.32, 1.39, 38.56], [-9.03, 0.22, 38.16], [-6.39, 4.25, 37.84], [-4.97, 1.76, 37.14], [-6.79, 0.6, 36.76], [-8.39, -0.66, 36.4], [-5.74, 3.37, 36.04], [-7.36, 2.25, 35.77], [-8.97, 1.14, 35.49], [-5.71, 0.01, 35.14], [-7.96, 3.88, 34.71], [-4.73, 2.75, 34.36], [-8.38, 0.29, 33.69], [-5.78, 4.29, 33.35], [-7.39, 3.03, 32.95], [-9.17, 1.91, 32.58], [-5.73, 0.78, 32.31], [-7.35, -0.35, 32.03], [-4.72, 3.7, 31.7], [-6.31, 2.41, 31.3], [-8.11, 1.29, 30.96], [-7.38, 3.94, 30.26], [-9.15, 2.8, 29.94], [-5.71, 1.61, 29.5], [-7.49, 0.41, 29.28], [-4.11, -0.78, 28.86], [-6.43, 3.37, 28.55], [-8.07, 2.07, 28.24], [-4.83, 0.76, 27.86], [-12.54, 0.67, 41.1], [-5.98, -1.87, 40.41], [-7.65, -3.05, 40.09], [-10.0, 0.95, 39.84], [-11.69, -0.2, 39.83], [-8.34, -1.37, 39.25], [-4.95, -2.48, 38.89], [-12.37, 1.39, 38.56], [-14.08, 0.22, 38.16], [-5.76, -0.87, 37.84], [-10.01, 1.76, 37.14], [-11.84, 0.6, 36.76], [-13.43, -0.66, 36.4], [-5.11, -1.75, 36.04], [-6.73, -2.87, 35.77], [-8.34, -3.98, 35.49], [-10.76, 0.01, 35.14], [-7.32, -1.24, 34.71], [-9.78, 2.75, 34.36], [-13.43, 0.29, 33.69], [-5.15, -0.83, 33.35], [-6.76, -2.12, 32.96], [-8.54, -3.24, 32.54], [-10.78, 0.77, 32.31], [-12.39, -0.34, 31.98], [-4.1, -1.43, 31.67], [-5.69, -2.74, 31.29], [-7.47, -3.86, 30.89], [-6.74, -1.23, 30.29], [-8.55, -2.31, 29.92], [-10.81, 1.61, 29.51], [-12.5, 0.37, 28.92], [-9.15, -0.66, 29.02], [-5.86, -1.82, 28.49], [-7.62, -3.05, 28.32], [-9.83, 0.97, 27.89], [-2.45, 0.67, 41.1], [-11.03, -1.87, 40.41], [-3.24, 2.07, 40.09], [-9.37, -4.17, 39.84], [-1.6, -0.2, 39.83], [-13.38, -1.37, 39.25], [-9.99, -2.48, 38.89], [-2.28, 1.39, 38.56], [-3.98, 0.22, 38.16], [-10.8, -0.87, 37.84], [-9.38, -3.36, 37.14], [-1.74, 0.6, 36.76], [-3.34, -0.66, 36.4], [-10.16, -1.75, 36.04], [-11.77, -2.87, 35.77], [-3.92, 1.14, 35.49], [-0.66, 0.01, 35.14], [-12.37, -1.24, 34.71], [-9.14, -2.37, 34.36], [-3.33, 0.29, 33.69], [-10.2, -0.83, 33.35], [-11.79, -2.11, 32.92], [-4.1, 1.91, 32.56], [-10.16, -4.33, 32.28], [-2.32, -0.31, 32.0], [-9.15, -1.45, 31.69], [-10.76, -2.7, 31.2], [-3.08, 1.27, 30.87], [-11.78, -1.19, 30.14], [-4.11, 2.83, 29.96], [-10.21, -3.42, 29.33], [-2.41, 0.41, 29.02], [-14.28, -0.66, 29.08], [-10.77, -1.75, 28.12], [-3.27, 2.16, 28.2], [-9.27, -4.4, 27.79]], "relaxed_positions_A": [[-11.36, 0.95, 6.9], [-5.68, -2.56, 7.75], [-9.47, 3.06, 7.53], [-5.68, -0.61, 8.3], [-3.79, -0.23, 8.32], [-11.36, 1.63, 9.26], [-3.79, -0.62, 10.36], [-11.35, 1.14, 11.16], [-9.46, 1.54, 11.28], [-5.68, -2.1, 11.84], [-3.79, -1.74, 11.98], [-11.36, 0.11, 12.72], [-9.46, 3.05, 13.89], [-3.79, -0.22, 14.62], [-9.46, 0.14, 14.77], [-11.36, 1.62, 15.36], [-9.46, 1.99, 15.5], [-3.79, -1.29, 16.23], [-9.46, 1.65, 17.41], [-3.79, -1.62, 18.14], [-5.68, -1.26, 18.29], [-11.36, 0.22, 18.87], [-9.46, 0.59, 19.02], [-9.46, 2.43, 19.75], [-9.46, 0.25, 20.92], [-9.46, 2.1, 21.66], [-5.67, -2.71, 21.84], [-3.76, -1.18, 22.37], [-5.66, -0.83, 22.42], [-9.36, 1.01, 23.25], [-5.52, -1.24, 24.32], [-9.37, 0.53, 25.03], [-11.3, 0.89, 25.1], [-9.5, 2.21, 26.17], [-5.64, -2.42, 25.79], [-5.75, -0.69, 26.8], [-7.57, 0.95, 6.9], [-7.57, 2.56, 7.75], [-5.68, 3.06, 7.53], [-1.9, -0.61, 8.3], [-5.69, 4.89, 8.32], [-7.57, 1.63, 9.26], [-5.68, 4.5, 10.36], [-7.57, 1.14, 11.16], [-5.68, 1.54, 11.28], [-7.57, 3.02, 11.84], [-5.68, 3.39, 11.98], [-7.57, 0.11, 12.72], [-5.68, 3.05, 13.89], [-5.68, 4.9, 14.62], [-5.68, 0.14, 14.77], [-7.57, 1.62, 15.36], [-5.68, 1.99, 15.5], [-5.68, 3.83, 16.23], [-5.68, 1.65, 17.41], [-5.68, 3.5, 18.14], [-7.57, 3.86, 18.29], [-7.57, 0.22, 18.87], [-5.68, 0.59, 19.02], [-5.68, 2.43, 19.75], [-5.68, 0.25, 20.92], [-5.68, 2.1, 21.66], [-7.55, 2.47, 21.85], [-5.69, 3.94, 22.44], [-1.89, -0.8, 22.54], [-5.62, 1.01, 23.28], [-7.58, 3.91, 24.69], [-5.66, 0.43, 25.08], [-7.46, 0.99, 25.4], [-5.7, 2.5, 26.82], [-7.61, 2.79, 26.2], [-1.8, -0.33, 27.26], [-3.79, 0.95, 6.9], [-3.79, 2.56, 7.75], [-11.36, -2.06, 7.53], [-13.25, -0.61, 8.3], [-11.36, -0.23, 8.32], [-3.79, 1.63, 9.26], [-11.36, -0.62, 10.36], [-3.78, 1.14, 11.16], [-1.89, 1.54, 11.28], [-3.79, 3.02, 11.84], [-11.36, -1.74, 11.98], [-3.79, 0.11, 12.72], [-11.36, -2.07, 13.89], [-11.36, -0.22, 14.62], [-1.89, 0.14, 14.77], [-3.79, 1.62, 15.36], [-11.36, -3.13, 15.5], [-11.36, -1.29, 16.23], [-1.89, 1.65, 17.41], [-11.36, -1.62, 18.14], [-13.25, -1.26, 18.29], [-3.79, 0.22, 18.87], [-1.89, 0.59, 19.02], [-11.36, -2.69, 19.75], [-1.89, 0.25, 20.92], [-11.36, -3.02, 21.66], [-3.78, 2.45, 21.83], [-11.37, -1.18, 22.42], [-13.27, -0.81, 22.5], [-1.88, 1.0, 23.43], [-13.35, -1.3, 24.58], [-1.94, 0.65, 25.29], [-3.91, 0.96, 25.74], [-11.29, -2.65, 26.19], [-3.72, 2.92, 26.21], [-12.74, -0.49, 27.03], [-9.47, -4.17, 6.9], [-9.47, -2.56, 7.75], [-7.57, -2.06, 7.53], [-9.47, -0.61, 8.3], [-7.58, -0.23, 8.32], [-9.47, -3.5, 9.26], [-7.57, -0.62, 10.36], [-9.46, -3.98, 11.16], [-7.57, -3.58, 11.28], [-9.46, -2.1, 11.84], [-7.57, -1.74, 11.98], [-9.46, -5.01, 12.72], [-7.57, -2.07, 13.89], [-7.57, -0.22, 14.62], [-13.25, 0.14, 14.77], [-9.46, -3.5, 15.36], [-7.57, -3.13, 15.5], [-7.57, -1.29, 16.23], [-7.57, -3.47, 17.41], [-7.57, -1.62, 18.14], [-9.46, -1.26, 18.29], [-9.46, -4.9, 18.87], [-13.25, 0.59, 19.02], [-7.57, -2.69, 19.75], [-13.25, 0.25, 20.92], [-7.57, -3.02, 21.66], [-9.47, -2.68, 21.79], [-7.55, -1.2, 22.37], [-9.47, -0.85, 22.41], [-7.7, -4.17, 23.33], [-9.45, -1.26, 24.31], [-13.13, 0.53, 25.17], [-9.4, -4.28, 25.84], [-7.51, -2.68, 25.75], [-9.35, -2.27, 25.83], [-9.73, -0.53, 26.69], [-7.51, 0.76, 41.19], [-6.63, 3.34, 40.49], [-8.3, 2.16, 40.17], [-4.97, 1.04, 39.92], [-6.66, -0.11, 39.92], [-3.3, -1.28, 39.33], [-5.59, 2.73, 38.97], [-7.34, 1.48, 38.64], [-9.04, 0.31, 38.24], [-6.4, 4.34, 37.93], [-4.98, 1.85, 37.23], [-6.8, 0.69, 36.84], [-8.4, -0.57, 36.48], [-5.76, 3.46, 36.13], [-7.37, 2.34, 35.85], [-8.98, 1.23, 35.57], [-5.72, 0.1, 35.22], [-7.97, 3.97, 34.79], [-4.74, 2.84, 34.44], [-8.39, 0.38, 33.77], [-5.8, 4.38, 33.43], [-7.44, 3.18, 32.97], [-9.2, 1.96, 32.68], [-5.77, 0.84, 32.36], [-7.46, -0.22, 32.03], [-4.78, 3.75, 31.74], [-6.38, 2.45, 31.35], [-8.23, 1.43, 31.01], [-7.42, 4.01, 30.31], [-9.18, 2.91, 29.9], [-5.8, 1.72, 29.55], [-7.55, 0.51, 29.36], [-4.22, -0.64, 28.94], [-6.5, 3.48, 28.53], [-8.09, 2.17, 28.23], [-5.0, 0.82, 27.89], [-12.56, 0.76, 41.19], [-6.0, -1.78, 40.49], [-7.67, -2.96, 40.17], [-10.02, 1.04, 39.92], [-11.7, -0.11, 39.92], [-8.35, -1.28, 39.33], [-4.96, -2.39, 38.97], [-12.38, 1.48, 38.64], [-14.09, 0.31, 38.24], [-5.77, -0.78, 37.93], [-10.03, 1.85, 37.23], [-11.85, 0.69, 36.84], [-13.45, -0.57, 36.48], [-5.13, -1.66, 36.13], [-6.74, -2.78, 35.85], [-8.35, -3.89, 35.57], [-10.77, 0.1, 35.22], [-7.34, -1.15, 34.79], [-9.79, 2.84, 34.44], [-13.44, 0.38, 33.77], [-5.16, -0.75, 33.43], [-6.8, -1.98, 32.97], [-8.54, -3.21, 32.61], [-10.84, 0.82, 32.35], [-12.55, -0.17, 31.99], [-4.15, -1.41, 31.73], [-5.78, -2.7, 31.32], [-7.56, -3.76, 30.87], [-6.81, -1.17, 30.32], [-8.61, -2.24, 29.93], [-10.87, 1.72, 29.53], [-12.52, 0.44, 28.89], [-9.23, -0.6, 29.07], [-5.92, -1.69, 28.48], [-7.72, -3.04, 28.34], [-9.86, 1.02, 27.96], [-2.46, 0.76, 41.19], [-11.04, -1.78, 40.49], [-3.25, 2.16, 40.17], [-9.39, -4.08, 39.92], [-1.61, -0.11, 39.92], [-13.4, -1.28, 39.33], [-10.01, -2.39, 38.97], [-2.29, 1.48, 38.64], [-4.0, 0.31, 38.24], [-10.82, -0.78, 37.93], [-9.4, -3.27, 37.23], [-1.75, 0.69, 36.84], [-3.35, -0.57, 36.48], [-10.17, -1.66, 36.13], [-11.79, -2.78, 35.85], [-3.93, 1.23, 35.57], [-0.68, 0.1, 35.22], [-12.39, -1.15, 34.79], [-9.16, -2.28, 34.44], [-3.35, 0.38, 33.77], [-10.21, -0.75, 33.43], [-11.83, -1.94, 32.92], [-4.12, 1.96, 32.63], [-10.2, -4.26, 32.32], [-2.43, -0.17, 32.01], [-9.21, -1.41, 31.75], [-10.83, -2.66, 31.23], [-3.17, 1.36, 30.88], [-11.85, -1.1, 30.17], [-4.15, 2.9, 29.96], [-10.33, -3.27, 29.31], [-2.46, 0.45, 29.07], [-14.29, -0.62, 29.02], [-10.96, -1.54, 28.05], [-3.36, 2.14, 28.24], [-9.48, -4.4, 27.88]], "largest_force_eV_per_A": 0.065}, "notes_on_the_results": {"warnings": ["The Fermi level has reached r²SCAN's own conduction band, whose carriers hold it back, so the barriers are less sure. The edges are read just behind the relaxed atoms."]}, "run_times": ["structure search with the learned potential PET-MAD and D3 (252 atoms): 802 s on 16 vCPUs (AMD EPYC).", "r²SCAN+rVV10 potentials and edges of a bulk crystal in our DFT code (6 atoms): 7 s on 16 vCPUs (Intel Xeon).", "HSE06 band edges of a bulk crystal in our DFT code (6 atoms): 8 s on 16 vCPUs (AMD EPYC).", "r²SCAN+rVV10 relaxation of a slab in our DFT code, 5 runs (108 to 252 atoms): 44 to 1,001 s each on 16 vCPUs (AMD EPYC).", "r²SCAN+rVV10 single point of a slab in our DFT code, 2 runs (252 atoms): 328 to 411 s each on 60 vCPUs (AMD EPYC).", "r²SCAN+rVV10 single point of a slab in our DFT code, 3 runs (108 to 144 atoms): 96 to 132 s each on 16 vCPUs (AMD EPYC)."]}